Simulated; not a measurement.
{"series": "Selective deposition: MoF₆ [molybdenum hexafluoride] on a layer of SiMe₃(NMe₂) [(dimethylamino)trimethylsilane] on each surface", "what_changes": "the surface", "about": "These values are gathered from the members' own records, and the series may have further members that aren't given here. A pair of members is compared in the methods that have both. The methods disagree on it if two put it in opposite orders, each by more than any stated margin, and it's otherwise too close to tell if one is within that margin. Signs are counted likewise. A percentage is null where the mean size is within the margin. Agreement between methods doesn't show that they're right.", "quantities": [{"quantity": "the whole precursor's adsorption energy on the full layer, in eV", "methods_and_checks": ["Plane-wave PAW DFT on slabs in the DFT code. Learned potentials proposed the structures, r²SCAN+rVV10 converged them, and any other method is a single point on those. Energies have no zero-point terms. Each member has the fastest of its searched reactions, by transition-state theory at 250 °C and 10 Pa, so the sort can change along the series. A product can fall back until its by-product leaves, or until a further step uses it up, which is assumed to take a second. An H atom that splits off an arriving molecule on a metal is assumed not to return. The layer is one packing in a small periodic cell, on an ideal slab, and a missing molecule repeats in every cell. A real layer has a range of gaps, and boundaries and dirt, and can spread aside to make room. A co-reactant can also change it, as by hydrolysing a silane's remaining ligands. So these numbers don't say whether a real film grows. No barrier in a layer has been checked against a measurement. Forty cases on layers were searched again, from another seed and with twice the effort. In r²SCAN+rVV10, 76 bound states moved by 0.06 eV on average (5% of the binding), and three were lower by 0.2 to 0.9 eV. 126 reactions' tops moved by 0.15 eV (13% of their mean distance from the gas's level): 12 were lower by 0.2 to 1.3 eV, and 14 higher by 0.2 to 1.0. So the fastest rate at 250 °C moved over a hundredfold on 17 of 75 faces. Both searches share their potentials and their rules for sites, and can miss the same path. These are calculated steps on ideal slabs, and no forecast of whether or where a film grows, even where the methods agree. A rule that we built on such steps called 22 of 50 published cases of selective deposition rightly (44%), where always saying “no selectivity” gets 25."], "members": [{"member": "amorphous Al₂O₃ with 7.2 OH per nm²", "r²SCAN+rVV10": -0.54, "rev-vdW-DF2": -0.35, "optB88-vdW": -0.63, "HSE06-D3(BJ)": -0.5}, {"member": "amorphous SiO₂ with 4.1 OH per nm²", "r²SCAN+rVV10": -0.36, "rev-vdW-DF2": -0.27, "optB88-vdW": -0.45, "HSE06-D3(BJ)": -0.37}, {"member": "bare Mo(110)", "r²SCAN+rVV10": -2.8, "rev-vdW-DF2": -2.0, "optB88-vdW": -2.3}, {"member": "bare W(110)", "r²SCAN+rVV10": -2.62, "rev-vdW-DF2": -1.82, "optB88-vdW": -2.12}], "agreement": {"margin": 0.1, "all methods": {"on_each_member's_sign": {"agree": 4, "disagree": 0}, "on_each_pair's_order": {"agree": 5, "disagree": 0, "too_close_to_tell": 1}}, "rev-vdW-DF2 against r²SCAN+rVV10": {"on_each_member's_sign": {"agree": 4, "disagree": 0}, "on_each_pair's_order": {"agree": 5, "disagree": 0, "too_close_to_tell": 1}, "mean_difference": 0.47, "mean_absolute_difference_as_percent_of_the_mean_size": 29.7, "mean_absolute_difference_in_changes_between_members_as_percent_of_their_mean_size": 29.1}, "optB88-vdW against r²SCAN+rVV10": {"on_each_member's_sign": {"agree": 4, "disagree": 0}, "on_each_pair's_order": {"agree": 6, "disagree": 0}, "mean_difference": 0.205, "mean_absolute_difference_as_percent_of_the_mean_size": 18.7, "mean_absolute_difference_in_changes_between_members_as_percent_of_their_mean_size": 25.1}, "HSE06-D3(BJ) against r²SCAN+rVV10": {"on_each_member's_sign": {"agree": 2, "disagree": 0}, "on_each_pair's_order": {"agree": 1, "disagree": 0}, "mean_difference": 0.015, "mean_absolute_difference_as_percent_of_the_mean_size": 5.6, "mean_absolute_difference_in_changes_between_members_as_percent_of_their_mean_size": 27.8}}}, {"quantity": "the energy of the fastest reaction's top on the full layer, from the reactants, in eV", "methods_and_checks": ["Plane-wave PAW DFT on slabs in the DFT code. Learned potentials proposed the structures, r²SCAN+rVV10 converged them, and any other method is a single point on those. Energies have no zero-point terms. Each member has the fastest of its searched reactions, by transition-state theory at 250 °C and 10 Pa, so the sort can change along the series. A product can fall back until its by-product leaves, or until a further step uses it up, which is assumed to take a second. An H atom that splits off an arriving molecule on a metal is assumed not to return. The layer is one packing in a small periodic cell, on an ideal slab, and a missing molecule repeats in every cell. A real layer has a range of gaps, and boundaries and dirt, and can spread aside to make room. A co-reactant can also change it, as by hydrolysing a silane's remaining ligands. So these numbers don't say whether a real film grows. No barrier in a layer has been checked against a measurement. Forty cases on layers were searched again, from another seed and with twice the effort. In r²SCAN+rVV10, 76 bound states moved by 0.06 eV on average (5% of the binding), and three were lower by 0.2 to 0.9 eV. 126 reactions' tops moved by 0.15 eV (13% of their mean distance from the gas's level): 12 were lower by 0.2 to 1.3 eV, and 14 higher by 0.2 to 1.0. So the fastest rate at 250 °C moved over a hundredfold on 17 of 75 faces. Both searches share their potentials and their rules for sites, and can miss the same path. These are calculated steps on ideal slabs, and no forecast of whether or where a film grows, even where the methods agree. A rule that we built on such steps called 22 of 50 published cases of selective deposition rightly (44%), where always saying “no selectivity” gets 25."], "members": [{"member": "amorphous Al₂O₃ with 7.2 OH per nm²", "note": "O–[C₃H₉Si]* + MoF₆ → O–MoF₅* + [C₃H₉Si]F, where the inhibitor's group is in square brackets.", "r²SCAN+rVV10": 0.35, "rev-vdW-DF2": 0.74, "optB88-vdW": 0.49, "HSE06-D3(BJ)": 0.72}, {"member": "amorphous SiO₂ with 4.1 OH per nm²", "note": "O–[C₃H₉Si]* + MoF₆ → O–MoF₅* + [C₃H₉Si]F, where the inhibitor's group is in square brackets.", "r²SCAN+rVV10": 1.3, "rev-vdW-DF2": 1.61, "optB88-vdW": 1.35, "HSE06-D3(BJ)": 1.63}, {"member": "bare Mo(110)", "note": "MoF₆ → its products* (Mo–F parted). It's taken to have no barrier, which DFT didn't test. Somewhere on its path inhibitors have moved across the face, with no barrier calculated for that."}, {"member": "bare W(110)", "note": "MoF₆ → MoF₅* + F*. Somewhere on its path inhibitors have moved across the face, with no barrier calculated for that.", "r²SCAN+rVV10": -3.72, "rev-vdW-DF2": -2.91, "optB88-vdW": -3.19}], "agreement": {"margin": 0.1, "all methods": {"on_each_member's_sign": {"agree": 3, "disagree": 0}, "on_each_pair's_order": {"agree": 3, "disagree": 0}}, "rev-vdW-DF2 against r²SCAN+rVV10": {"on_each_member's_sign": {"agree": 3, "disagree": 0}, "on_each_pair's_order": {"agree": 3, "disagree": 0}, "mean_difference": 0.503, "mean_absolute_difference_as_percent_of_the_mean_size": 28.1, "mean_absolute_difference_in_changes_between_members_as_percent_of_their_mean_size": 10.0}, "optB88-vdW against r²SCAN+rVV10": {"on_each_member's_sign": {"agree": 3, "disagree": 0}, "on_each_pair's_order": {"agree": 3, "disagree": 0}, "mean_difference": 0.24, "mean_absolute_difference_as_percent_of_the_mean_size": 13.4, "mean_absolute_difference_in_changes_between_members_as_percent_of_their_mean_size": 9.6}, "HSE06-D3(BJ) against r²SCAN+rVV10": {"on_each_member's_sign": {"agree": 2, "disagree": 0}, "on_each_pair's_order": {"agree": 1, "disagree": 0}, "mean_difference": 0.35, "mean_absolute_difference_as_percent_of_the_mean_size": 42.4, "mean_absolute_difference_in_changes_between_members_as_percent_of_their_mean_size": 4.2}}}, {"quantity": "the whole precursor's adsorption energy on the layer with one molecule missing, in eV", "methods_and_checks": ["Plane-wave PAW DFT on slabs in the DFT code. Learned potentials proposed the structures, r²SCAN+rVV10 converged them, and any other method is a single point on those. Energies have no zero-point terms. Each member has the fastest of its searched reactions, by transition-state theory at 250 °C and 10 Pa, so the sort can change along the series. A product can fall back until its by-product leaves, or until a further step uses it up, which is assumed to take a second. An H atom that splits off an arriving molecule on a metal is assumed not to return. The layer is one packing in a small periodic cell, on an ideal slab, and a missing molecule repeats in every cell. A real layer has a range of gaps, and boundaries and dirt, and can spread aside to make room. A co-reactant can also change it, as by hydrolysing a silane's remaining ligands. So these numbers don't say whether a real film grows. No barrier in a layer has been checked against a measurement. Forty cases on layers were searched again, from another seed and with twice the effort. In r²SCAN+rVV10, 76 bound states moved by 0.06 eV on average (5% of the binding), and three were lower by 0.2 to 0.9 eV. 126 reactions' tops moved by 0.15 eV (13% of their mean distance from the gas's level): 12 were lower by 0.2 to 1.3 eV, and 14 higher by 0.2 to 1.0. So the fastest rate at 250 °C moved over a hundredfold on 17 of 75 faces. Both searches share their potentials and their rules for sites, and can miss the same path. These are calculated steps on ideal slabs, and no forecast of whether or where a film grows, even where the methods agree. A rule that we built on such steps called 22 of 50 published cases of selective deposition rightly (44%), where always saying “no selectivity” gets 25."], "members": [{"member": "amorphous Al₂O₃ with 7.2 OH per nm²", "r²SCAN+rVV10": -1.03, "rev-vdW-DF2": -0.71, "optB88-vdW": -0.96, "HSE06-D3(BJ)": -0.92}, {"member": "amorphous SiO₂ with 4.1 OH per nm²", "r²SCAN+rVV10": -0.41, "rev-vdW-DF2": -0.32, "optB88-vdW": -0.52, "HSE06-D3(BJ)": -0.45}, {"member": "bare Mo(110)", "r²SCAN+rVV10": -4.02, "rev-vdW-DF2": -3.16, "optB88-vdW": -3.49}, {"member": "bare W(110)", "r²SCAN+rVV10": -4.11, "rev-vdW-DF2": -3.2, "optB88-vdW": -3.54}], "agreement": {"margin": 0.1, "all methods": {"on_each_member's_sign": {"agree": 4, "disagree": 0}, "on_each_pair's_order": {"agree": 5, "disagree": 0, "too_close_to_tell": 1}}, "rev-vdW-DF2 against r²SCAN+rVV10": {"on_each_member's_sign": {"agree": 4, "disagree": 0}, "on_each_pair's_order": {"agree": 5, "disagree": 0, "too_close_to_tell": 1}, "mean_difference": 0.545, "mean_absolute_difference_as_percent_of_the_mean_size": 22.8, "mean_absolute_difference_in_changes_between_members_as_percent_of_their_mean_size": 21.3}, "optB88-vdW against r²SCAN+rVV10": {"on_each_member's_sign": {"agree": 4, "disagree": 0}, "on_each_pair's_order": {"agree": 5, "disagree": 0, "too_close_to_tell": 1}, "mean_difference": 0.265, "mean_absolute_difference_as_percent_of_the_mean_size": 13.4, "mean_absolute_difference_in_changes_between_members_as_percent_of_their_mean_size": 17.7}, "HSE06-D3(BJ) against r²SCAN+rVV10": {"on_each_member's_sign": {"agree": 2, "disagree": 0}, "on_each_pair's_order": {"agree": 1, "disagree": 0}, "mean_difference": 0.035, "mean_absolute_difference_as_percent_of_the_mean_size": 10.4, "mean_absolute_difference_in_changes_between_members_as_percent_of_their_mean_size": 24.2}}}, {"quantity": "the energy of the fastest reaction's top on the layer with one molecule missing, from the reactants, in eV", "methods_and_checks": ["Plane-wave PAW DFT on slabs in the DFT code. Learned potentials proposed the structures, r²SCAN+rVV10 converged them, and any other method is a single point on those. Energies have no zero-point terms. Each member has the fastest of its searched reactions, by transition-state theory at 250 °C and 10 Pa, so the sort can change along the series. A product can fall back until its by-product leaves, or until a further step uses it up, which is assumed to take a second. An H atom that splits off an arriving molecule on a metal is assumed not to return. The layer is one packing in a small periodic cell, on an ideal slab, and a missing molecule repeats in every cell. A real layer has a range of gaps, and boundaries and dirt, and can spread aside to make room. A co-reactant can also change it, as by hydrolysing a silane's remaining ligands. So these numbers don't say whether a real film grows. No barrier in a layer has been checked against a measurement. Forty cases on layers were searched again, from another seed and with twice the effort. In r²SCAN+rVV10, 76 bound states moved by 0.06 eV on average (5% of the binding), and three were lower by 0.2 to 0.9 eV. 126 reactions' tops moved by 0.15 eV (13% of their mean distance from the gas's level): 12 were lower by 0.2 to 1.3 eV, and 14 higher by 0.2 to 1.0. So the fastest rate at 250 °C moved over a hundredfold on 17 of 75 faces. Both searches share their potentials and their rules for sites, and can miss the same path. These are calculated steps on ideal slabs, and no forecast of whether or where a film grows, even where the methods agree. A rule that we built on such steps called 22 of 50 published cases of selective deposition rightly (44%), where always saying “no selectivity” gets 25."], "members": [{"member": "amorphous Al₂O₃ with 7.2 OH per nm²", "note": "O–H* + MoF₆ → O–MoF₅* + HF.", "r²SCAN+rVV10": -0.38, "rev-vdW-DF2": -0.08, "optB88-vdW": -0.3, "HSE06-D3(BJ)": -0.21}, {"member": "amorphous SiO₂ with 4.1 OH per nm²", "note": "O–H* + MoF₆ → O–MoF₅* + HF.", "r²SCAN+rVV10": 0.52, "rev-vdW-DF2": 0.77, "optB88-vdW": 0.6, "HSE06-D3(BJ)": 0.7}, {"member": "bare Mo(110)", "note": "MoF₆ → its products* (Mo–F parted). It's taken to have no barrier, which DFT didn't test."}, {"member": "bare W(110)", "note": "MoF₆ → its products* (Mo–F parted). It's taken to have no barrier, which DFT didn't test."}], "agreement": {"margin": 0.1, "all methods": {"on_each_member's_sign": {"agree": 1, "disagree": 0, "too_close_to_tell": 1}, "on_each_pair's_order": {"agree": 1, "disagree": 0}}, "rev-vdW-DF2 against r²SCAN+rVV10": {"on_each_member's_sign": {"agree": 1, "disagree": 0, "too_close_to_tell": 1}, "on_each_pair's_order": {"agree": 1, "disagree": 0}, "mean_difference": 0.275, "mean_absolute_difference_as_percent_of_the_mean_size": 61.1, "mean_absolute_difference_in_changes_between_members_as_percent_of_their_mean_size": 5.6}, "optB88-vdW against r²SCAN+rVV10": {"on_each_member's_sign": {"agree": 2, "disagree": 0}, "on_each_pair's_order": {"agree": 1, "disagree": 0}, "mean_difference": 0.08, "mean_absolute_difference_as_percent_of_the_mean_size": 17.8, "mean_absolute_difference_in_changes_between_members_as_percent_of_their_mean_size": 0.0}, "HSE06-D3(BJ) against r²SCAN+rVV10": {"on_each_member's_sign": {"agree": 2, "disagree": 0}, "on_each_pair's_order": {"agree": 1, "disagree": 0}, "mean_difference": 0.175, "mean_absolute_difference_as_percent_of_the_mean_size": 38.9, "mean_absolute_difference_in_changes_between_members_as_percent_of_their_mean_size": 1.1}}}]}